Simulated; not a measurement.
{"series": "Adsorption of CO on β-Ga₂O₃(010)", "what_changes": "how the surface is ended", "about": "These values are gathered from the members' own records, and the series may have further members that aren't given here. A pair of members is compared in the methods that have both. The methods disagree on it if two put it in opposite orders, each by more than any stated margin, and it's otherwise too close to tell if one is within that margin. Signs are counted likewise. A percentage is null where the mean size is within the margin. Agreement between methods doesn't show that they're right.", "quantities": [{"quantity": "adsorption energy, in eV", "methods_and_checks": ["Plane-wave PAW DFT, with one adsorbate in a periodic slab's cell. A learned potential proposed the poses, r²SCAN+rVV10 relaxed the best, and the other functionals took its lowest structure, which they relaxed again on metals and left as it was elsewhere, so another form may be lower in them. Each value is for the lowest structure found in which the adsorbate stays whole, counted from the clean slab and the free adsorbate, and is negative for binding. A member that reacted in every start, or in effect in its lowest structure, is missing. Reactions weren't searched for and no barrier was calculated, so a member with no remark on a lower product may be only metastable too. Members can also differ in their cell, as each one's coverage shows, and unlike surfaces in their slab's thickness and in how fully they're ended."], "members": [{"member": "bare β-Ga₂O₃(010)", "note": "0.7 per nm²; C bonded to the surface's O at 1.29 Å, with 2 Ga–O bonds of the slab opened; counted from a metastable form of the clean slab", "r²SCAN+rVV10": -1.5, "rev-vdW-DF2": -1.39, "RPBE-D3": -1.21, "HSE06-D3": -1.52, "ωB97M-V": -1.2}, {"member": "fluorinated β-Ga₂O₃(010), with 2.9 terminal F and 8.7 bridging F per nm²", "note": "0.7 per nm²; C bonded to the surface's Ga at 2.16 Å; counted from a metastable form of the clean slab; its class is unchecked against measurements", "r²SCAN+rVV10": -0.84, "rev-vdW-DF2": -0.7, "RPBE-D3": -0.56, "HSE06-D3": -0.75, "ωB97M-V": -0.71}, {"member": "hydroxylated β-Ga₂O₃(010), with 5.8 terminal OH and 5.8 bridging OH per nm²", "note": "0.7 per nm²; C partly bonded to the surface's Ga at 2.43 Å; counted from a metastable form of the clean slab; its class is unchecked against measurements", "r²SCAN+rVV10": -0.34, "rev-vdW-DF2": -0.23, "RPBE-D3": -0.17, "HSE06-D3": -0.26, "ωB97M-V": -0.26}], "agreement": {"margin": 0.05, "all methods": {"on_each_member's_sign": {"agree": 3, "disagree": 0}, "on_each_pair's_order": {"agree": 3, "disagree": 0}}, "rev-vdW-DF2 against r²SCAN+rVV10": {"on_each_member's_sign": {"agree": 3, "disagree": 0}, "on_each_pair's_order": {"agree": 3, "disagree": 0}, "mean_difference": 0.12, "mean_absolute_difference_as_percent_of_the_mean_size": 13.4, "mean_absolute_difference_in_changes_between_members_as_percent_of_their_mean_size": 2.6}, "RPBE-D3 against r²SCAN+rVV10": {"on_each_member's_sign": {"agree": 3, "disagree": 0}, "on_each_pair's_order": {"agree": 3, "disagree": 0}, "mean_difference": 0.247, "mean_absolute_difference_as_percent_of_the_mean_size": 27.6, "mean_absolute_difference_in_changes_between_members_as_percent_of_their_mean_size": 10.3}, "HSE06-D3 against r²SCAN+rVV10": {"on_each_member's_sign": {"agree": 3, "disagree": 0}, "on_each_pair's_order": {"agree": 3, "disagree": 0}, "mean_difference": 0.05, "mean_absolute_difference_as_percent_of_the_mean_size": 7.1, "mean_absolute_difference_in_changes_between_members_as_percent_of_their_mean_size": 9.5}, "ωB97M-V against r²SCAN+rVV10": {"on_each_member's_sign": {"agree": 3, "disagree": 0}, "on_each_pair's_order": {"agree": 3, "disagree": 0}, "mean_difference": 0.17, "mean_absolute_difference_as_percent_of_the_mean_size": 19.0, "mean_absolute_difference_in_changes_between_members_as_percent_of_their_mean_size": 19.0}}}]}